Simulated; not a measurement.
{"formula": "FrAs4O6I", "space_group": "P6/mmm", "property": "band gap", "method": {"name": "HSE06, without phonons or spin–orbit coupling, but for the values that name the coupling", "program": "dft", "known_error": "In our tests on 150 semiconductors to which it gave 1 to 4 eV, HSE06 missed the measured gap by 0.3 eV on average, and was up to about 1 eV too narrow in ionic ones."}, "notes": ["The change that spin–orbit coupling makes to the gap is from HSE06 made self-consistent with it.", "In our tests on 16 gaps under 4 eV, HSE06 with the coupling was 0.2 eV narrower than measured on average, and it can be 1 eV narrower in an ionic crystal.", "The remaining notes are on the crystal's structure and ground state.", "Nearly all the compounds of Fr from which the hull is built are copies of like elements' compounds, so a missing competing phase is likelier than usual."], "values": {"band_gap_eV": 3.57, "gap_type": "indirect", "valence_top_at": "M", "conduction_bottom_at": "Γ", "least_direct_gap_eV": 4.17, "least_direct_gap_at": "Γ", "band_gap_with_spin_orbit_eV": 3.5, "least_direct_gap_with_spin_orbit_eV": 4.09}, "structure": {"cell": {"a": 5.302, "c": 9.848}, "sites": [["Fr", "1a", 0, 0, 0], ["As", "4h", "1/3", "2/3", 0.3027], ["O", "6i", 0.5, 0, 0.2043], ["I", "1b", 0, 0, 0.5]], "relaxed_in": "r²SCAN+rVV10", "starting_structure": "a guess, made by putting other elements into another crystal's structure, with its cell estimated from like compounds, by learned potentials and a fit to DFT's volumes"}, "ground_state": {"method": "r²SCAN+rVV10", "program": "dft", "energy_above_hull_meV_per_atom": 0, "band_gap_eV": 2.94, "band_gap_with_spin_orbit_eV": 2.88, "magnetic_order": "none"}, "run_times": {"this_property": ["HSE06 single point with band energies (12 atoms, 75 k-points, bands at 3 k-points): 28 s on 32 vCPUs (Intel Xeon).", "HSE06 single point (12 atoms, 32 k-points): 28 s on 16 vCPUs (Intel Xeon).", "HSE06+SOC single point (12 atoms, 32 k-points): 2.7 min on 32 vCPUs (Intel Xeon).", "Together these used 1.8 vCPU-hours."]}}